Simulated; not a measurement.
{"formula": "LiY3SiS7", "space_group": "P6_3", "property": "Bader charges", "method": {"name": "r²SCAN, with Bader's analysis of the density", "program": "our DFT code", "known_error": "In our tests on over 100 crystals, our DFT code's and VASP's mean charges of an element differed by 0.01 e in the median, and by about 0.3 e at most, in perchlorates, where our DFT code's match a calculation with all the electrons."}, "notes": ["A Bader charge is not an oxidation state: in a salt it's usually smaller, and in an alloy it also counts how the atoms share the space.", "Our own script averages the atoms' charges, and gives any maximum of the density on a bond between two like atoms of a non-metal or metalloid to those atoms.", "The remaining notes are on the crystal's structure and ground state.", "The gap in r²SCAN is typically 20 to 30% too narrow, by our tests."], "values": {"mean_charges_e": {"Li": 0.88, "Y": 2.05, "Si": 2.72, "S": -1.39}, "mean_basin_volumes_Å3": {"Li": 3.3, "Y": 14.5, "Si": 5.3, "S": 26.8}}, "structure": {"cell": {"a": 9.818, "c": 5.747}, "sites": [["Li", "2a", 0, 0, 0], ["Y", "6c", 0.1339, 0.3592, 0.2817], ["Si", "2b", "1/3", "2/3", 0.8667], ["S", "2b", "1/3", "2/3", 0.5004], ["S", "6c", 0.0946, 0.2484, 0.7358], ["S", "6c", 0.1056, 0.5817, 0.0146]], "relaxed_in": "r²SCAN", "starting_structure": "a guess, made by putting other elements into another crystal's structure, and relaxing or resizing it with learned potentials"}, "ground_state": {"method": "r²SCAN", "program": "our DFT code", "energy_above_hull_meV_per_atom": 0, "magnetic_order": "none"}, "run_times": {"this_property": ["Our DFT code, r²SCAN single point with Bader charges (24 atoms, 112 k-points): 14 s on 16 vCPUs (Intel Xeon)."]}}